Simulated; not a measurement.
{"series": "Wet etching by F⁻, with 6 further water molecules: SiF₃ bound to SiH₃ through a bridge", "what_changes": "the bridge", "about": "These values are gathered from the members' own records, and the series may have further members that aren't given here. A pair of members is compared in the methods that have both. The methods disagree on it if two put it in opposite orders, each by more than any stated margin, and it's otherwise too close to tell if one is within that margin. Signs are counted likewise. A percentage is null where the mean size is within the margin. Agreement between methods doesn't show that they're right.", "quantities": [{"quantity": "the free-energy barrier at 25 °C, in kJ/mol, as the largest rise from the separate reactants, their complex or an intermediate", "methods_and_checks": ["Each cluster is a free molecule, whose name gives the bond that breaks after a dash, or as atoms 1 and 2 of its SMILES, and one step's rate isn't a film's etch rate. The functionals' values are def2-TZVPD single points by PySCF 2.15.1, in SMD water unless another continuum is named, on B3LYP-D4's structures, which a learned potential proposed, and with B3LYP-D4's vibrations. Any CCSD(T) is Psi4 1.11's DLPNO, with MP2's correction to the basis limit and ωB97M-V's solvation. The separate reactants are the cluster alone, and the etchant with its waters, each at 1 mol/L but for water, which is pure. Every method's barrier is along the path whose top is the lowest found by ωB97M-V, though it may start from a minimum beside that path, and every method's highest free energy is on that same path, which needn't be the lowest by the other methods. These calculations missed their check against measurements. ωB97M-V's barriers are 13 kJ/mol (17%) off on average for molecules in water, and order 49 of 53 clearly different pairs rightly, but its differences are about as far off as the measured ones are large. Against films' etch rates it's 27 kJ/mol (30%) off for Si, Ge and their compounds, and 44 (54%) too low for metals' oxides. It orders only 24 of 35 clear pairs of films rightly, and wrongly makes nitride faster than silica in dilute HF, and Ge slower than Si in H₂O₂."], "members": [{"member": "SiF₃–OSiH₃", "note": "Associative. Its record lists a doubt.", "ωB97M-V": 34.2, "PBE0-D3(BJ)": 35.5, "r²SCAN-D4": 30.1, "LC-ωPBE-D3(BJ)": 38.6, "ωB97M-V in C-PCM": 36.2}, {"member": "SiF₃–NHSiH₃", "note": "Associative.", "ωB97M-V": 39.8, "PBE0-D3(BJ)": 37.3, "r²SCAN-D4": 33.6, "LC-ωPBE-D3(BJ)": 42.1, "ωB97M-V in C-PCM": 36.0}, {"member": "SiF₃–N(SiH₃)₂", "note": "Associative.", "ωB97M-V": 49.0, "PBE0-D3(BJ)": 41.7, "r²SCAN-D4": 34.6, "LC-ωPBE-D3(BJ)": 41.1, "ωB97M-V in C-PCM": 44.6}], "agreement": {"margin": 4.0, "all methods": {"on_each_member's_sign": {"agree": 3, "disagree": 0}, "on_each_pair's_order": {"agree": 0, "disagree": 0, "too_close_to_tell": 3}}, "PBE0-D3(BJ) against ωB97M-V": {"on_each_member's_sign": {"agree": 3, "disagree": 0}, "on_each_pair's_order": {"agree": 2, "disagree": 0, "too_close_to_tell": 1}, "mean_difference": -2.83, "mean_absolute_difference_as_percent_of_the_mean_size": 9.0, "mean_absolute_difference_in_changes_between_members_as_percent_of_their_mean_size": 58.1}, "r²SCAN-D4 against ωB97M-V": {"on_each_member's_sign": {"agree": 3, "disagree": 0}, "on_each_pair's_order": {"agree": 1, "disagree": 0, "too_close_to_tell": 2}, "mean_difference": -8.23, "mean_absolute_difference_as_percent_of_the_mean_size": 20.1, "mean_absolute_difference_in_changes_between_members_as_percent_of_their_mean_size": 69.6}, "LC-ωPBE-D3(BJ) against ωB97M-V": {"on_each_member's_sign": {"agree": 3, "disagree": 0}, "on_each_pair's_order": {"agree": 0, "disagree": 0, "too_close_to_tell": 3}, "mean_difference": -0.4, "mean_absolute_difference_as_percent_of_the_mean_size": 11.9, "mean_absolute_difference_in_changes_between_members_as_percent_of_their_mean_size": 83.1}, "ωB97M-V in C-PCM against ωB97M-V": {"on_each_member's_sign": {"agree": 3, "disagree": 0}, "on_each_pair's_order": {"agree": 2, "disagree": 0, "too_close_to_tell": 1}, "mean_difference": -2.07, "mean_absolute_difference_as_percent_of_the_mean_size": 8.3, "mean_absolute_difference_in_changes_between_members_as_percent_of_their_mean_size": 43.2}}}, {"quantity": "the path's highest free energy above the separate reactants at 25 °C, in kJ/mol", "methods_and_checks": ["Each cluster is a free molecule, whose name gives the bond that breaks after a dash, or as atoms 1 and 2 of its SMILES, and one step's rate isn't a film's etch rate. The functionals' values are def2-TZVPD single points by PySCF 2.15.1, in SMD water unless another continuum is named, on B3LYP-D4's structures, which a learned potential proposed, and with B3LYP-D4's vibrations. Any CCSD(T) is Psi4 1.11's DLPNO, with MP2's correction to the basis limit and ωB97M-V's solvation. The separate reactants are the cluster alone, and the etchant with its waters, each at 1 mol/L but for water, which is pure. Every method's barrier is along the path whose top is the lowest found by ωB97M-V, though it may start from a minimum beside that path, and every method's highest free energy is on that same path, which needn't be the lowest by the other methods. These calculations missed their check against measurements. ωB97M-V's barriers are 13 kJ/mol (17%) off on average for molecules in water, and order 49 of 53 clearly different pairs rightly, but its differences are about as far off as the measured ones are large. Against films' etch rates it's 27 kJ/mol (30%) off for Si, Ge and their compounds, and 44 (54%) too low for metals' oxides. It orders only 24 of 35 clear pairs of films rightly, and wrongly makes nitride faster than silica in dilute HF, and Ge slower than Si in H₂O₂."], "members": [{"member": "SiF₃–OSiH₃", "ωB97M-V": 34.2, "PBE0-D3(BJ)": 35.5, "r²SCAN-D4": 29.3, "LC-ωPBE-D3(BJ)": 38.6, "ωB97M-V in C-PCM": 36.2}, {"member": "SiF₃–NHSiH₃", "ωB97M-V": 39.8, "PBE0-D3(BJ)": 37.3, "r²SCAN-D4": 33.6, "LC-ωPBE-D3(BJ)": 42.1, "ωB97M-V in C-PCM": 36.0}, {"member": "SiF₃–N(SiH₃)₂", "ωB97M-V": 36.7, "PBE0-D3(BJ)": 39.2, "r²SCAN-D4": 32.7, "LC-ωPBE-D3(BJ)": 41.1, "ωB97M-V in C-PCM": 37.7}], "agreement": {"margin": 4.0, "all methods": {"on_each_member's_sign": {"agree": 3, "disagree": 0}, "on_each_pair's_order": {"agree": 0, "disagree": 0, "too_close_to_tell": 3}}, "PBE0-D3(BJ) against ωB97M-V": {"on_each_member's_sign": {"agree": 3, "disagree": 0}, "on_each_pair's_order": {"agree": 0, "disagree": 0, "too_close_to_tell": 3}, "mean_difference": 0.433, "mean_absolute_difference_as_percent_of_the_mean_size": 5.7, "mean_absolute_difference_in_changes_between_members_as_percent_of_their_mean_size": null}, "r²SCAN-D4 against ωB97M-V": {"on_each_member's_sign": {"agree": 3, "disagree": 0}, "on_each_pair's_order": {"agree": 1, "disagree": 0, "too_close_to_tell": 2}, "mean_difference": -5.03, "mean_absolute_difference_as_percent_of_the_mean_size": 13.6, "mean_absolute_difference_in_changes_between_members_as_percent_of_their_mean_size": null}, "LC-ωPBE-D3(BJ) against ωB97M-V": {"on_each_member's_sign": {"agree": 3, "disagree": 0}, "on_each_pair's_order": {"agree": 0, "disagree": 0, "too_close_to_tell": 3}, "mean_difference": 3.7, "mean_absolute_difference_as_percent_of_the_mean_size": 10.0, "mean_absolute_difference_in_changes_between_members_as_percent_of_their_mean_size": null}, "ωB97M-V in C-PCM against ωB97M-V": {"on_each_member's_sign": {"agree": 3, "disagree": 0}, "on_each_pair's_order": {"agree": 0, "disagree": 0, "too_close_to_tell": 3}, "mean_difference": -0.267, "mean_absolute_difference_as_percent_of_the_mean_size": 6.1, "mean_absolute_difference_in_changes_between_members_as_percent_of_their_mean_size": null}}}]}